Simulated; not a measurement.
{"interface": "coincidence interface of tetragonal MoSi2(110) with Ru(0001)", "series": ["Clean interfaces of tetragonal MoSi2(110) with liners and caps", "Clean interfaces of conductors with Ru(0001)"], "method": "Plane-wave PAW r²SCAN in our DFT code, at 0 K, with a smooth cutoff centred on 450 eV. The cell is a superlattice of 202 atoms and 124 Å², with no vacuum. The wire, MoSi2, has its own lattice, and its partner is strained to fit. The atoms and the period were relaxed with 2×2 k-points in the plane and 0.25 eV of Gaussian smearing. The works are from single points with 4×4 k-points and 0.2 eV, extrapolated to no smearing, each with a search for lower electronic states, magnetic ones included. The superlattice's k-points are staggered along z on purpose, for which our DFT code can warn of an asymmetric mesh. A parted cell has 13 Å of vacuum and a dipole correction, and was shaken and relaxed, with the atoms at the superlattice's second interface held. No reconstruction of a bare face was searched for. r²SCAN+rVV10, PBEsol and RPBE are single points on those structures, scaled to their own volumes of MoSi2.", "search": "The learned potentials PET-MAD-XS and PET-MAD proposed forms of a slab, in three independent searches. They made 80 relaxations and 176 short anneals, over translations of one crystal and over the number of MoSi2 formula units at the interface. DFT's low forms then had 4 anneals of 20 ps on another learned potential. The orientation and the partner's termination were chosen, and not searched. The interface was kept sharp, so mixing and reaction weren't tried. The wire's termination was chosen too, and it kept its formula, though a real interface may be richer in one of its elements. r²SCAN relaxed 5 of the forms. The lowest (on the finer mesh, where several were close), or a more symmetric one within 0.03 eV of it, was closed into the superlattice, whose second interface is as cut. That was relaxed again when shaken. Nothing there was over 0.05 eV lower.", "known_errors": "On the same structures of nine interfaces with small repeats and no magnetic metal, two of them with compound wires, VASP's r²SCAN (with rVV10 for one), on other k-points, gave works of separation within 0.05 J/m², and within 1.4%, of our DFT code's. In 12 interfaces with elemental wires that were drawn at random, and in five on SiO2, further anneals of twice the length, from another seed, found no form over 0.05 eV lower. No conductor's thickness was tested. A real liner is often amorphous, off its formula, oxidised or mixed with the wire, and a small cell has no widely spaced misfit dislocations.", "lab_check": "This sort missed its lab check, of works of adhesion. Differences between pairs were off by 1.35 J/m², or 143% of their measured size. Ours was the weakest of the one to three interfaces that we calculated for a pair. Those are at 0 K, and their bare faces can be far more reactive than real ones, while most measurements were made hot.", "works": {"about": "The work of adhesion parts the two materials, and leaves a perfect face of MoSi2. It's also the work of separation. The last work parts the wire itself, and leaves its 21 nearest atoms in the cell on the partner, in the nearest minimum.", "work_of_adhesion_J_m2": {"r²SCAN": 4.24, "r²SCAN+rVV10": 4.9, "PBEsol": 4.57, "RPBE": 3.61}, "work_of_parting_within_the_wire_J_m2": {"r²SCAN": 3.73, "r²SCAN+rVV10": 4.32, "PBEsol": 4.09, "RPBE": 3.24}, "weaker_cut_by_the_works_of_separation_and_of_parting": {"within the wire": ["r²SCAN", "r²SCAN+rVV10", "PBEsol", "RPBE"]}}, "r²SCAN": {"surface_cells_of_wire_and_partner": [7, 19], "angle_between_their_shortest_lattice_vectors_deg": 4.2, "wire_strain_percent": 0, "partner_principal_strains_percent": [1.6, 1.3], "wire_thickness_A": 13.5, "partner_thickness_A": 8.6, "wire_atoms_in_a_full_layer": 21, "wire_atoms_added_at_the_interface": 0, "wires_outer_layers": [{"atoms": 21, "spacing_from_the_partners_first_layer_A": 2.22}], "pairs_across_the_interface": {"Mo-Ru": {"shortest_A": 2.49, "within_3.6_A": {"pairs_per_nm2": 21.8, "mean_A": 2.98}}, "Si-Ru": {"shortest_A": 2.32, "within_3.08_A": {"pairs_per_nm2": 26.6, "mean_A": 2.64}}}, "layers": {"the wire's first layer": {"Mo": {"atoms": 7, "bader_charge_e": 0.25, "range_of_heights_A": 0.06}, "Si": {"atoms": 14, "bader_charge_e": 0.11, "range_of_heights_A": 0.32}}, "the partner's first layer": {"Ru": {"atoms": 19, "bader_charge_e": -0.2, "range_of_heights_A": 0.3}}, "the wire's middle": {"Mo": {"atoms": 14, "bader_charge_e": 0.16}, "Si": {"atoms": 28, "bader_charge_e": -0.08}}, "the partner's middle": {"Ru": {"atoms": 38, "bader_charge_e": 0.02}}}, "work_functions_of_the_bare_faces_eV": {"wire": 4.11, "partner, as strained": 4.91}, "with_more_or_fewer_of_the_wires_atoms": {"about": "These are on the relaxations' mesh, with atoms taken from or given to bulk MoSi2. The search's slabs have only about 8 Å of the wire, with a free face, and could slide and rebuild.", "lowest_slab_found_by_atoms_added_eV": {"-3": 2.98, "0": 0.0, "+3": 8.33}}}, "structure": {"about": "The superlattice's repeat, relaxed in r²SCAN, in Å. The interface is at z = 11.04, with the wire below it, and x is the wire's [-111].", "cell": [[11.283, 3.918, 0.0], [2.226, 11.755, 0.0], [-0.141, 0.486, 22.089]], "atoms": ["Si 3.796 6.258 0.839", "Si 6.021 10.168 0.845", "Si 8.262 11.470 0.845", "Si 3.753 11.459 0.850", "Si 10.546 10.169 0.862", "Si 3.782 3.634 0.863", "Si 1.509 7.545 0.865", "Si 6.036 7.555 0.866", "Mo 3.777 8.851 0.867", "Si 8.309 3.631 0.870", "Mo 8.280 8.872 0.871", "Si 1.524 2.329 0.873", "Mo 6.006 12.782 0.874", "Si 12.809 14.080 0.877", "Mo 10.534 12.758 0.878", "Mo 1.536 4.946 0.882", "Si 8.310 6.247 0.885", "Mo 6.036 4.947 0.887", "Mo 10.566 4.933 0.888", "Si 6.066 2.341 0.901", "Si 10.524 7.539 0.920", "Si 2.658 8.210 3.124", "Si 4.889 9.505 3.125", "Si 7.169 8.216 3.126", "Si 11.652 13.419 3.128", "Si 9.405 9.510 3.132", "Si 7.155 5.587 3.134", "Si 0.393 1.664 3.134", "Mo 7.151 10.819 3.135", "Si 9.415 12.126 3.135", "Si 4.899 12.129 3.136", "Mo 4.906 6.899 3.137", "Si 9.445 4.291 3.137", "Mo 11.671 10.816 3.138", "Mo 2.639 10.814 3.138", "Si 7.131 13.424 3.139", "Mo 2.658 2.982 3.141", "Mo 7.178 2.980 3.142", "Si 4.921 4.294 3.142", "Si 11.695 8.213 3.143", "Si 2.646 5.589 3.143", "Mo 9.421 6.901 3.146", "Mo 8.291 8.856 5.390", "Si 6.017 7.544 5.393", "Si 3.783 6.250 5.394", "Mo 10.534 12.777 5.394", "Si 1.508 7.545 5.395", "Mo 3.771 8.857 5.396", "Mo 6.041 4.941 5.398", "Si 12.807 14.087 5.398", "Mo 1.523 4.939 5.399", "Mo 6.017 12.779 5.399", "Si 8.267 11.466 5.400", "Si 3.757 11.465 5.400", "Mo 10.561 4.937 5.401", "Si 8.297 3.630 5.402", "Si 6.036 10.175 5.402", "Si 10.557 10.170 5.403", "Si 8.307 6.247 5.404", "Si 6.059 2.338 5.408", "Si 10.542 7.541 5.410", "Si 1.541 2.334 5.412", "Si 3.771 3.628 5.412", "Si 7.187 8.218 7.616", "Si 11.645 13.416 7.635", "Mo 7.146 10.824 7.648", "Mo 11.676 10.810 7.649", "Si 9.402 9.510 7.651", "Mo 4.893 6.893 7.655", "Mo 7.177 2.998 7.658", "Si 7.129 13.432 7.660", "Mo 2.650 10.811 7.662", "Si 4.905 9.510 7.664", "Mo 9.432 6.885 7.665", "Si 9.402 12.126 7.667", "Si 11.676 8.201 7.670", "Mo 2.652 2.987 7.670", "Si 4.920 4.293 7.672", "Si 2.646 8.205 7.674", "Si 7.165 5.588 7.675", "Si 4.903 12.134 7.686", "Si 9.449 4.287 7.691", "Si 0.408 1.670 7.692", "Si 2.633 5.580 7.697", "Si 6.071 7.566 9.745", "Si 12.730 14.053 9.837", "Si 10.506 10.266 9.840", "Mo 10.532 12.764 9.841", "Si 8.352 13.990 9.845", "Mo 8.280 8.864 9.857", "Mo 3.790 8.847 9.881", "Mo 6.038 4.976 9.891", "Mo 10.610 4.901 9.898", "Mo 6.018 12.830 9.901", "Mo 1.477 4.898 9.906", "Si 10.451 7.614 9.933", "Si 3.796 11.370 9.945", "Si 3.824 3.676 9.961", "Si 3.749 6.278 10.021", "Si 8.303 6.212 10.021", "Si 1.545 2.325 10.025", "Si 6.067 10.164 10.037", "Si 8.313 3.683 10.064", "Si 1.539 7.500 10.065", "Si 8.227 11.445 10.068", "Ru 11.431 7.026 11.994", "Ru 5.565 2.869 12.009", "Ru 3.648 12.493 12.039", "Ru 10.266 9.525 12.057", "Ru 2.874 3.052 12.067", "Ru 2.123 10.241 12.095", "Ru 5.953 7.528 12.145", "Ru 8.736 7.287 12.154", "Ru 4.405 5.279 12.165", "Ru 4.817 10.034 12.168", "Ru 7.515 9.855 12.185", "Ru 11.765 11.907 12.193", "Ru 10.586 14.285 12.194", "Ru 7.232 5.046 12.206", "Ru 3.226 7.727 12.219", "Ru 9.144 12.101 12.220", "Ru 6.384 12.201 12.279", "Ru 1.755 5.564 12.287", "Ru 9.839 4.863 12.295", "Ru 10.390 11.120 14.237", "Ru 11.570 8.694 14.238", "Ru 2.184 11.802 14.243", "Ru 7.297 6.667 14.245", "Ru 4.566 6.847 14.246", "Ru 4.204 2.102 14.246", "Ru 6.089 9.120 14.249", "Ru 9.139 13.705 14.250", "Ru 1.482 2.315 14.253", "Ru 11.958 13.463 14.254", "Ru 10.051 6.473 14.260", "Ru 3.002 4.556 14.267", "Ru 8.837 8.908 14.272", "Ru 4.897 11.600 14.275", "Ru 5.777 4.367 14.276", "Ru 3.376 9.336 14.277", "Ru 7.658 11.374 14.334", "Ru 1.822 7.090 14.347", "Ru 8.451 4.145 14.347", "Ru 9.106 12.102 16.278", "Ru 4.452 5.238 16.279", "Ru 9.900 4.872 16.291", "Ru 2.898 2.992 16.347", "Ru 11.780 11.879 16.349", "Ru 3.604 12.483 16.352", "Ru 8.721 7.338 16.355", "Ru 3.273 7.772 16.357", "Ru 7.507 9.773 16.365", "Ru 4.794 10.013 16.372", "Ru 5.599 2.784 16.372", "Ru 10.644 14.297 16.376", "Ru 11.469 7.126 16.377", "Ru 1.709 5.480 16.379", "Ru 2.071 10.227 16.380", "Ru 10.260 9.580 16.381", "Ru 6.317 12.282 16.382", "Ru 5.987 7.552 16.387", "Ru 7.167 5.127 16.389", "Ru 7.718 11.385 18.328", "Ru 4.517 6.763 18.339", "Ru 2.118 11.882 18.348", "Ru 8.414 4.146 18.404", "Ru 3.049 4.601 18.406", "Ru 10.327 11.201 18.420", "Ru 9.198 13.716 18.431", "Ru 5.794 4.339 18.433", "Ru 10.044 6.391 18.440", "Ru 1.868 7.049 18.457", "Ru 1.459 2.294 18.458", "Ru 8.821 8.961 18.473", "Ru 11.603 8.720 18.480", "Ru 4.152 2.087 18.530", "Ru 3.401 9.275 18.559", "Ru 7.291 6.722 18.571", "Ru 4.854 11.588 18.589", "Ru 11.992 13.379 18.613", "Ru 6.128 9.218 18.630", "Si 9.343 4.796 20.554", "Si 9.257 12.560 20.561", "Si 4.746 4.825 20.564", "Si 0.218 2.161 20.590", "Si 2.537 6.048 20.600", "Si 4.740 10.000 20.601", "Si 9.266 10.030 20.606", "Si 2.464 8.647 20.668", "Si 4.717 12.712 20.682", "Si 7.117 8.630 20.689", "Mo 4.809 7.426 20.720", "Mo 2.495 11.251 20.725", "Mo 6.958 11.342 20.727", "Mo 11.532 11.267 20.733", "Mo 2.497 3.477 20.746", "Mo 9.290 7.379 20.767", "Si 11.446 14.008 20.783", "Mo 7.038 3.479 20.784", "Si 4.840 2.190 20.785", "Si 7.064 5.976 20.786", "Si 11.501 8.676 20.881"]}, "run_times": ["search for the interface's forms with the learned potentials PET-MAD-XS and PET-MAD, 3 runs (160 atoms): 667 to 1,595 s each on 16 vCPUs (AMD EPYC, Intel Xeon).", "r²SCAN relaxation of a bulk crystal, in our DFT code, 2 runs (2 to 6 atoms): 10 to 17 s each on 8 vCPUs (AMD EPYC).", "r²SCAN relaxation, in our DFT code, 4 runs (157 to 163 atoms): 229 to 275 s each on 16 vCPUs (AMD EPYC).", "anneals by molecular dynamics, and relaxations with a learned potential, and not DFT (160 atoms): 413 s on one shared H100.", "r²SCAN relaxation, in our DFT code, 5 runs (160 to 202 atoms): 8 to 27 s each on one H200.", "search for the second interface's translation with the learned potential PET-MAD (202 atoms): 237 s on 8 vCPUs (AMD EPYC).", "r²SCAN relaxation, in our DFT code (202 atoms): 14 s on one H100.", "r²SCAN single point, in our DFT code, 3 runs (202 atoms): 58 to 97 s each on one H200.", "r²SCAN+rVV10 relaxation of a bulk crystal, in our DFT code (6 atoms): 21 s on 8 vCPUs (AMD EPYC).", "r²SCAN+rVV10 single point, in our DFT code, 3 runs (202 atoms): 53 to 101 s each on one H200.", "PBEsol relaxation of a bulk crystal, in our DFT code (6 atoms): 20 s on 8 vCPUs (AMD EPYC).", "PBEsol single point, in our DFT code, 2 runs (202 atoms): 35 to 49 s each on one H200.", "RPBE relaxation of a bulk crystal, in our DFT code (6 atoms): 16 s on 8 vCPUs (AMD EPYC).", "RPBE single point, in our DFT code, 2 runs (202 atoms): 34 to 54 s each on one H200.", "PBEsol single point, in our DFT code (202 atoms): 54 s on one H100.", "RPBE single point, in our DFT code (202 atoms): 68 s on one H100."]}